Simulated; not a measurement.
{"material": "P6₃/mmc Zr(0001) on R3m CsGeI₃(11-20)", "family": "metals on semiconductors and insulators", "design": {"substrate": "CsGeI3", "film": "Zr", "fit": 1}, "method": "Our DFT code. r²SCAN+rVV10 with PAW at 480 eV and a dipole correction, on two stoichiometric slabs that meet at one interface, in vacuum. A metal's slab is about 12 Å thick, and another's about 18 to 22 Å, or less in the densest crystals. The learned potential PET-MAD, with D3, thins the strained film, relaxes each slab's far face, and searches the placings of a few stored endings. It moves a magnetic metal, and some other magnets, only as a whole, and those thin as a usual metal does. For up to three pairs of endings, DFT then relaxes up to 6 Å on each side of the interface, with the rest of the film rigid, and the same atoms of each slab alone. The values are those of the pair with the highest work of separation less the cost of its two cuts, which is the potential's less what the bare slabs gain in DFT. Band edges are the unstrained bulk crystals' in HSE06, plus spin–orbit shifts from r²SCAN in VASP where an element is as heavy as Cu (in a magnet, only with Se, Br, Te or I). They are lined up by the atoms' potentials in each slab's middle, and followed to the interface along any field there. Where a metal's carriers enter r²SCAN's own bands, they are read just behind the relaxed atoms. The crystals were relaxed once beforehand in VASP's r²SCAN+rVV10, and PET-MAD ranked their faces.", "check_against_measurements": {"summary": "The barriers were compared with published measurements on 249 pairs, whatever face was measured and with a pair's two barriers related by its measured gap, and were 0.45 eV off for electrons and 0.53 for holes (root mean square), with the largest misses on wide gaps. Their differences between two substrates under one metal beat predicting none, though for electrons only narrowly without the gaps of over 5 eV, but those between two metals on one substrate didn't: they were 0.44 eV off against 0.38, though 70% of those measured at 0.2 eV or more had the right sign. The works were compared with those of 62 pairs, mostly from liquid drops on ceramics or glass and then raised by 28% (the median by which the solid metals' calculated surface energies exceed their liquids' measured surface tensions), and were 0.76 J/m² too high on average, most of all on nitrides, SiC and diamond, and their differences were worse than predicting none (1.04 against 0.54 J/m²). The dipole is unchecked. Where two metals' barriers were calculated to differ by 0.65 eV or more, the measured difference was typically a third of that, so a ranking of metals is the calculation's, and may not hold in real contacts. The 25 electron barriers that were calculated at 0.6 eV or less, with 1.5 eV or more for holes, were 0.5 eV too low on average. About a fifth of the library was added after this comparison: most of its magnets, ordered alloys and semimetals, every crystal of over 24 atoms, and those with Pr, Nd or a noble gas. Eleven electron barriers with those metals, seven of them Cr's, were then 0.77 eV off, or 0.43 without Cr on BN, which was 2.2 eV too low. Three more were stopped unfinished.", "properties": {"electron barrier": {"bar": "missed, with an error in a change of substrate of 0.63 eV, against a bar of 0.40 and 1.31 for predicting no change", "least_change_taken_as_resolved": "0.65 eV"}, "hole barrier": {"bar": "missed, with an error in a change of substrate of 0.80 eV, against a bar of 0.40 and 1.71 for predicting no change", "least_change_taken_as_resolved": "0.8 eV"}}, "failed": {"a barrier's change between two metals on one substrate": "an error of 0.44 eV, against a bar of 0.40 and 0.38 for predicting no change", "work of separation": "an error in a change of 1.04 J/m², against a bar of 0.45 and 0.54 for predicting no change"}}, "known_limit": "Against measurements of liquid metals on crystals with a gap, this method's works of separation did worse than predicting no change. They are those of ideal, clean faces, and can be many times the measured ones, above all on diamond, SiC and nitrides.", "no_result": "In the learned potential PET-MAD the two crystals' atoms mix at once, so the search found no abrupt interface.", "run_times": ["HSE06 band edges of a bulk crystal in our DFT code (5 atoms): 12 s on 16 vCPUs (AMD EPYC).", "r²SCAN+rVV10 potentials and edges of a bulk crystal in our DFT code (5 atoms): 18 s on 16 vCPUs (AMD EPYC)."]}